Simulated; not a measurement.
{"formula": "Li3AtBr2", "space_group": "Cc", "property": "effective masses", "method": {"name": "r²SCAN+rVV10 without spin–orbit coupling or phonons, as the bare bands' conductivity masses, averaged over each edge's carriers at 300 K", "program": "The DFT code and BoltzTraP2 26.3.1"}, "notes": ["A carrier's mass is the harmonic mean over directions.", "The distance to the next band is the least at one k-point, among the states within 0.1 eV of the edge.", "Spin–orbit coupling on its heavy atoms can change the masses markedly.", "Values are capped at 50 mₑ. A heavier mass is only rough, and the interpolation's noise can make it far too light.", "Coordinates of k are in the reciprocal axes of the conventional cell.", "The remaining notes are on the crystal's structure and ground state.", "Nearly all the compounds of At from which the hull is built are copies of like elements' compounds, so a missing competing phase is likelier than usual.", "Spin–orbit coupling, left out unless a result names it, is strong in At. In our r²SCAN tests it raised four astatides' formation energies by 0.2 eV per At atom, lowered KAtF₄'s by as much, and narrowed the astatides' gaps by up to 0.9 eV.", "The gap in r²SCAN+rVV10 is typically 20 to 30% too narrow, by our tests.", "With spin–orbit coupling a gap in r²SCAN+rVV10 is usually too narrow, so it needn't be nearer the real one than the gap without."], "caution": "Some of these results are doubtful; see the notes after them.", "values": {"electron_mass_mₑ": 0.35, "electron_density_of_states_mass_mₑ": 0.35, "effective_density_of_conduction_states_at_300_K_per_cm3": 5.1e+18, "conduction_bottom_at": "Γ", "distance_to_the_next_conduction_band_eV": 1.56, "hole_mass_mₑ": 3.2, "hole_masses_by_direction_mₑ": {"at 4° from c": 1.1, "at 4° from the normal to the bc plane": 19, "along b": "over 50"}, "hole_density_of_states_mass_mₑ": 6.8, "effective_density_of_valence_states_at_300_K_per_cm3": 4.5e+20, "valence_top_at": "zone-boundary point k = (0, 1, 0)", "distance_to_the_next_valence_band_eV": 0.21}, "structure": {"cell": {"a": 7.428, "b": 12.855, "c": 7.401, "beta": 109.32}, "sites": [["Li", "4a", 0, 0.0823, 0], ["Li", "4a", 0.0443, 0.2312, 0.5028], ["Li", "4a", 0.0504, 0.4, 0.0355], ["At", "4a", 0.4049, 0.0883, 0.1338], ["Br", "4a", 0.4048, 0.2558, 0.6389], ["Br", "4a", 0.4064, 0.4186, 0.138]], "relaxed_in": "r²SCAN+rVV10", "starting_structure": "a guess, made by putting other elements into another crystal's structure, with its cell estimated from like compounds, by learned potentials and a fit to DFT's volumes"}, "ground_state": {"method": "r²SCAN+rVV10", "program": "dft", "energy_above_hull_meV_per_atom": 24, "magnetic_order": "none"}, "notes_on_the_results": {"notes": ["The valence band comes within 0.02 eV of its top at Γ too.", "Holes, whose edge lies at the zone-boundary point k = (0, 1, 0): 1.14 mₑ at 4° from c, 19.4 at 4° from the normal to the bc plane and 110 along b, with a harmonic mean of 3.20. Their band comes within 0.02 eV of that edge at Γ, where the gap counts as direct. Their density-of-states mass, with all bands and valleys, is 6.83 mₑ. At the edge's own wavevector, the next band lies 0.39 eV lower. Among the states within 0.1 eV of the edge, that vertical distance falls to about 0.21 eV."], "on_the_method": {"known_error": "We have no test on bands as narrow as its holes', whose masses depend strongly on the functional, and whose real carriers often hop as small polarons."}}, "run_times": {"this_property": ["r²SCAN+rVV10 single point with band energies, 6 runs (12 atoms, 3×3×3 k-mesh): from 10 s (bands at 42 k-points) to 75 s (bands at 320 k-points) on 16 vCPUs (Intel Xeon), summing to 4.2 min.", "BoltzTraP2, band interpolation and Boltzmann transport (12 atoms, 5 bands, 612 irreducible k-points): 22 s on 4 vCPUs (AMD EPYC).", "Together these used 68 vCPU-minutes."]}}